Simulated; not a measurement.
{"formula": "Mo4MnSiB2", "space_group": "I4/mcm", "property": "plasma frequency and Fermi velocity", "method": {"name": "r²SCAN", "program": "The DFT code and BoltzTraP2 26.3.1", "known_error": "In our tests on 28 metals, its plasma frequencies missed the measured ones by 13% in the median and were mostly too high, most of all in the magnets Fe and FeSn, at 1.7 and 2.6 times the measured."}, "notes": ["BoltzTraP2 interpolated the bands from 1679 irreducible k-points. The sums over the Fermi surface are at 300 K, without spin–orbit coupling. The plasma frequency is Drude's, unscreened. All electrons are taken to have one mean free path λ, which isn't calculated. Correlations that make electrons heavier are left out.", "These are the figures of the magnetic order that is given, and can change much with that order.", "The remaining notes are on the crystal's structure and ground state.", "r²SCAN can give a metal moments that are too large, or that the real one lacks, and can choose the wrong order."], "caution": "The crystal's structure or ground state is in some doubt; see the notes after the results.", "structure": {"cell": {"a": 5.914, "c": 11.082}, "sites": [["Mo", "16l", 0.1688, 0.6688, 0.1364], ["Mn", "4c", 0, 0, 0], ["Si", "4a", 0, 0, 0.25], ["B", "8h", 0.3805, 0.8805, 0]], "relaxed_in": "r²SCAN", "starting_structure": "a guess, made by putting other elements into another crystal's structure, and relaxing or resizing it with learned potentials"}, "values": {"plasma_frequency_eV": 2.7, "rms_fermi_velocity_1e5_m_per_s": 2.54, "resistivity_times_mean_free_path_1e-16_ohm_m2": 18.9, "lowest_plasma_frequency_eV": 2.6, "highest_plasma_frequency_eV": 2.87, "resistivity_times_mean_free_path_along_best_axis_1e-16_ohm_m2": 17.2, "resistivity_times_mean_free_path_along_worst_axis_1e-16_ohm_m2": 20.0}, "ground_state": {"method": "r²SCAN", "program": "dft", "energy_above_hull_meV_per_atom": 0, "magnetic_order": "antiferromagnetic"}, "notes_on_the_results": {"notes": ["The plasma frequency is 2.60 eV in the ab plane and 2.87 along c, with a root mean square of 2.70. On their own k-mesh, these sums have 0.52 states per eV and atom at the Fermi level.", "The resistivity times λ is 20.0 × 10⁻¹⁶ Ω m² in the ab plane and 17.2 along c, with a harmonic mean of 18.9.", "The remaining notes are on the crystal's structure and ground state.", "A non-collinear magnetic order, of which none was calculated, is likely to be lower."]}, "run_times": {"this_property": ["r²SCAN single point with band energies, 16 runs (32 atoms, 240 k-points, spin-polarised): from 63 s (bands at 42 k-points) to 3.4 min (bands at 320 k-points) on 16 vCPUs (AMD EPYC), summing to 38 min.", "BoltzTraP2, band interpolation and Boltzmann transport, 5 runs (32 atoms, 24 bands): from 4 s (42 irreducible k-points) to 21 s (1,679 irreducible k-points) on 4 vCPUs (AMD EPYC), summing to 45 s.", "Together these used 10 vCPU-hours."]}}